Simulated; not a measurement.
{"material": "Fm-3m Ar(111) on P6₃22 SrTa₄O₁₁(11-20)", "family": "junctions of semiconductors and insulators", "design": {"substrate": "SrTa4O11", "film": "Ar", "fit": 1}, "method": "One abrupt interface between two stoichiometric slabs in vacuum, at 0 K, with the film strained to the substrate. Indices are on the axes of each space group's standard setting. Each crystal was relaxed beforehand in r²SCAN+rVV10 in VASP. The learned potential PET-MAD ranked its faces and endings, and with D3 chose the arrangement, and but for magnetic metals and some other magnets set the film's thinning and inner displacements and each slab's far face, which DFT holds as they are. r²SCAN+rVV10 in our DFT code (PAW, 480 eV, dipole correction) relaxed up to 6 Å on each side of the interface, and the same atoms of each slab alone, for up to three pairs of endings. The values are those of the pair with the highest work of separation less the cost of its two cuts, which is the potential's less what the bare slabs gain in DFT. That pair's bare substrate is then looked up in a table, made once beforehand, of the slabs that this library's calculations relaxed for the same cut of that face. The lowest in the same cell and on the same k-mesh is taken, unless one on another mesh, or in a smaller cell that tiles this one, is clearly lower. Any with more paired anions is passed over. The table's slab is run as it stands, in this cell and on this k-mesh, and here it's 0.21 J/m² lower than the search's own. So the work of separation, the substrate's bare levels and the dipole are that slab's. The bare film is the search's own, and may not be its lowest. The film is then joined to that slab again, as it is wherever under 0.5 J/m² of work is left. On that build the new cell ends 0.19 J/m² below the first, so it's reported, and its positions from the learned potential are that placing's. The single points of both bare slabs are then that build's too, as are the bulk runs that line the slabs up. HSE06's edges are from an earlier build, and keep the places that they have there against the middle of r²SCAN+rVV10's gap. Band edges are those of the unstrained bulk crystals in HSE06, plus any spin–orbit shift, lined up by the atoms' potentials in each slab's middle, and followed to the interface along any field there. The spin–orbit shifts of SrTa₄O₁₁ are from r²SCAN in VASP.", "check_against_measurements": {"summary": "The valence offsets were compared with published measurements on 103 pairs, whatever face was measured, and the conduction offsets on 40, many of them derived from measured gaps. They were 0.91 and 0.93 eV off (root mean square). Half of the valence offsets were within 0.38 eV, but 19 missed by over 1 eV, and the worst by 3.9 eV. Sorted afterwards, those with a face that is said to be made neutral by a partly filled plane, or with a warning of a field, did no better than predicting no change, and those with a gap of over 6 eV were about 1.2 eV off. The work and the dipole are unchecked. About a fifth of the library was added after this comparison: most of its magnets, ordered alloys and semimetals, every crystal of over 24 atoms, and those with Pr, Nd or a noble gas.", "properties": {"valence offset": {"bar": "missed, with a mean error in a change of 0.92 eV, against a bar of 0.35 and 1.76 for predicting no change", "least_change_taken_as_resolved": "0.95 eV"}, "conduction offset": {"bar": "missed, with a mean error in a change of 0.70 eV, against a bar of 0.35 and 1.42 for predicting no change", "least_change_taken_as_resolved": "0.95 eV"}}}, "known_limit": "Our DFT code often warns that a k-mesh, which is shifted off Γ, lacks the crystal's symmetry. For 107 bulk crystals with that warning, the HSE06 gaps were within 0.1 eV of VASP's. Its effect on the slabs is untested.", "warnings": ["Only those faces of SrTa₄O₁₁ that have small cells were tried, so it may have one of lower energy.", "Nothing tests how far the two crystals would react in time, or whether this interface could be grown. Other faces, endings or oxygen contents can give very different values."], "caution": "Some of these results are doubtful; see the notes after them.", "substrate": {"formula": "SrTa4O11", "space_group": "P6_322", "lattice_lengths_A": [6.243, 6.243, 12.349], "face": "(11-20)", "cells_in_the_ending": 1, "outer_planes_before_relaxing": "TaO₄, Sr₂Ta₂O₄ at 0.9 Å, TaO₄ at 1.6 Å, Ta₂O₂ at 1.9 Å (the cut goes through a plane of Ta₃O₆, and leaves it partly filled, with TaO₄)", "on_the_relaxed_bare_face": "each element's outermost atom lies at a depth of 0.0 Å for O, 1.2 Å for Ta and 1.5 Å for Sr", "hse06_gap_eV": 4.9, "r2scan_rvv10_gap_without_spin_orbit_coupling_eV": 4.1, "spin_orbit_coupling_included": true, "bare_ionisation_energy_eV": 7.54, "bare_electron_affinity_eV": 2.64}, "film": {"formula": "Ar", "space_group": "Fm-3m", "lattice_lengths_A": [5.176, 5.176, 5.176], "face": "(111)", "cells_in_the_ending": 1, "outer_planes_before_relaxing": "Ar, Ar at 3.0 Å", "note": "The lattice lengths are the unstrained crystal's, and the bare levels the strained film's.", "hse06_gap_eV": 10.41, "r2scan_rvv10_gap_without_spin_orbit_coupling_eV": 9.53, "spin_orbit_coupling_included": false, "bare_ionisation_energy_eV": 10.87, "bare_electron_affinity_eV": 0.46}, "fit": "12 cells of Ar(111) on 1 of SrTa₄O₁₁(11-20), with [01-1] along [1-100], in 133.5 Å² and 276 atoms; the film is strained by −1.5% and −2.6% in the plane and +1.9% along its normal", "values": {"valence_offset_eV": -3.56, "conduction_offset_eV": 1.95, "work_of_separation_J_per_m2": 0.16, "shortest_distance_across_A": 3.11, "interface_dipole_eV": -0.23, "alignment": "straddling (type I), with the lower conduction edge in SrTa₄O₁₁ and the higher valence edge in SrTa₄O₁₁"}, "standard_errors": {}, "definitions": {"valence_offset_eV": "The film's valence edge less the substrate's.", "conduction_offset_eV": "The film's conduction edge less the substrate's.", "work_of_separation_J_per_m2": "The energy to part the interface into two relaxed slabs, with the film still strained.", "shortest_distance_across_A": "The shortest distance between an atom of the substrate and one of the film.", "interface_dipole_eV": "How far joining raises the film's levels against the substrate's, from where a common vacuum level puts them."}, "search": ["the learned potential PET-MAD, with D3's dispersion, relaxed 30 placings of 3 pairs of endings, and has a work of separation of 0.11 J/m² for the first joined cell, against its own bare slabs", "SrTa₄O₁₁ ends, before relaxing and in one cell of its face, in TaO₄, Sr₂Ta₂O₄ at 0.9 Å, TaO₄ at 1.6 Å, Ta₂O₂ at 1.9 Å (the cut goes through a plane of Ta₃O₆, and leaves it partly filled, with TaO₄)"], "other_endings": ["with SrTa₄O₁₁ ending in O₃, Ta₃O₂ at 0.5 Å, O₄ at 0.9 Å, Sr₂Ta₂O₄ at 1.5 Å (the cut goes through a plane of O₆, and leaves it partly filled, with O₃), the search's own cells rank 0.01 J/m² behind in the same DFT, and that pair was taken no further", "with SrTa₄O₁₁ ending in Ta₂O₂, O₆ at 0.6 Å, Ta₃O₂ at 1.2 Å, O₄ at 1.5 Å (the cut goes through a plane of Ta₃O₄, and leaves it partly filled, with Ta₂O₂), the search's own cells rank 0.03 J/m² behind in the same DFT, and that pair was taken no further"], "bonding": "shortest distance across 3.11 Å (Ar–O, the film's atom first); contacts within 1.17 times their covalent radii and 0.7 Å of both atoms' shortest: Ar–Sr 0.7 per nm² at 3.35 Å", "structure": {"cell_A": [[10.814, 0.0, 0.0], [0.0, 12.349, 0.0], [0.0, 0.0, 56.0]], "symbols": "O O Ta Ta O O O O O O Ta Ta O O Ta O O O O Sr Sr Ta Ta O O O O O O O O Ta O O Ta Ta O O O O O O Ta Ta O O Ta O O O O Sr Sr Ta Ta O O O O O O O O Ta O O Ta Ta O O O O O O Ta Ta O O Ta O O O O Sr Sr Ta Ta O O O O O O O O Ta O O Ta Ta O O O O O O Ta Ta O O Ta O O O O Sr Sr Ta Ta O O O O O O O O Ta O O Ta Ta O O O O O O Ta Ta O O Ta O O O O Sr Sr Ta Ta O O O O O O O O Ta O O Ta Ta O O O O O O Ta Ta O O Ta O O O O Sr Sr Ta Ta O O O O O O O O Ta Ar Ar Ar Ar Ar Ar Ar Ar Ar Ar Ar Ar Ar Ar Ar Ar Ar Ar Ar Ar Ar Ar Ar Ar Ar Ar Ar Ar Ar Ar Ar Ar Ar Ar Ar Ar Ar Ar Ar Ar Ar Ar Ar Ar Ar Ar Ar Ar Ar Ar Ar Ar Ar Ar Ar Ar Ar Ar Ar Ar Ar Ar Ar Ar Ar Ar Ar Ar Ar Ar Ar Ar Ar Ar Ar Ar Ar Ar Ar Ar Ar Ar Ar Ar", "substrate_atoms": 192, "positions_from_the_learned_potential_A": [[8.73, 7.57, 7.23], [2.03, 4.92, 7.09], [8.78, 6.13, 8.26], [1.93, 6.27, 8.25], [10.76, 6.16, 8.58], [1.9, 8.2, 8.11], [8.76, 4.19, 8.08], [2.82, 1.15, 7.77], [7.8, 11.06, 7.92], [5.34, 0.02, 8.33], [7.13, 0.04, 8.91], [3.54, 12.29, 8.9], [7.7, 1.8, 8.72], [2.98, 10.53, 8.75], [10.78, 0.02, 9.59], [6.93, 6.25, 8.99], [3.68, 6.19, 9.11], [10.37, 1.72, 8.89], [0.31, 10.62, 8.99], [1.66, 3.03, 8.72], [8.95, 9.31, 9.21], [1.79, 9.23, 9.75], [8.83, 3.13, 9.7], [1.79, 0.53, 9.98], [8.98, 6.78, 10.1], [1.67, 5.4, 10.02], [8.95, 11.9, 9.99], [0.35, 8.09, 10.4], [10.28, 4.21, 10.39], [4.03, 0.09, 10.82], [6.68, 12.23, 10.8], [10.75, 6.11, 10.83], [2.99, 8.12, 10.76], [7.61, 4.27, 10.69], [3.31, 6.11, 11.01], [7.1, 6.24, 10.88], [5.27, 6.2, 11.26], [7.27, 8.12, 11.4], [3.47, 4.24, 11.46], [8.72, 1.86, 11.32], [1.96, 10.52, 11.34], [10.79, 0.05, 11.55], [2.02, 0.03, 11.97], [8.76, 12.35, 11.98], [2.34, 1.9, 12.12], [8.45, 10.45, 12.06], [5.38, 12.35, 12.28], [1.4, 6.25, 12.22], [9.63, 6.03, 12.38], [5.09, 1.91, 12.49], [5.72, 10.44, 12.51], [7.24, 3.15, 12.98], [3.55, 9.22, 12.97], [7.21, 9.23, 13.0], [3.59, 3.1, 13.01], [7.2, 0.49, 13.08], [3.62, 6.61, 13.03], [7.19, 5.78, 12.97], [3.59, 11.85, 13.08], [5.74, 8.08, 13.67], [5.07, 4.27, 13.67], [9.48, 0.0, 13.82], [1.33, 0.0, 13.82], [5.41, 6.17, 13.94], [8.48, 8.08, 14.01], [2.34, 4.27, 14.01], [8.88, 6.17, 14.17], [1.94, 6.17, 14.17], [0.0, 6.17, 14.59], [2.0, 8.08, 14.59], [8.81, 4.27, 14.59], [3.41, 1.91, 14.63], [7.41, 10.44, 14.63], [5.41, 0.0, 14.63], [7.34, 0.0, 15.05], [3.47, 0.0, 15.05], [7.74, 1.91, 15.21], [3.07, 10.44, 15.21], [0.0, 0.0, 15.28], [6.74, 6.17, 15.4], [4.07, 6.17, 15.4], [10.48, 1.91, 15.55], [0.34, 10.44, 15.55], [1.8, 3.09, 16.17], [9.01, 9.26, 16.17], [1.8, 9.26, 16.17], [9.01, 3.09, 16.17], [1.8, 0.43, 16.17], [9.01, 6.6, 16.17], [1.8, 5.75, 16.17], [9.01, 11.92, 16.17], [0.34, 8.08, 16.79], [10.48, 4.27, 16.79], [4.07, 0.0, 16.94], [6.74, 0.0, 16.94], [0.0, 6.17, 17.06], [3.07, 8.08, 17.13], [7.74, 4.27, 17.13], [3.47, 6.17, 17.29], [7.34, 6.17, 17.29], [5.41, 6.17, 17.71], [7.41, 8.08, 17.71], [3.41, 4.27, 17.71], [8.81, 1.91, 17.75], [2.0, 10.44, 17.75], [0.0, 0.0, 17.75], [1.94, 0.0, 18.18], [8.88, 0.0, 18.18], [2.34, 1.91, 18.33], [8.48, 10.44, 18.33], [5.41, 0.0, 18.41], [1.33, 6.17, 18.52], [9.48, 6.17, 18.52], [5.07, 1.91, 18.67], [5.74, 10.44, 18.67], [7.21, 3.09, 19.29], [3.6, 9.26, 19.29], [7.21, 9.26, 19.29], [3.6, 3.09, 19.29], [7.21, 0.43, 19.29], [3.6, 6.6, 19.29], [7.21, 5.75, 19.29], [3.6, 11.92, 19.29], [5.74, 8.08, 19.91], [5.07, 4.27, 19.91], [9.48, 0.0, 20.06], [1.33, 0.0, 20.06], [5.41, 6.17, 20.18], [8.48, 8.08, 20.25], [2.34, 4.27, 20.25], [8.88, 6.17, 20.41], [1.94, 6.17, 20.41], [0.02, 6.17, 20.74], [2.03, 8.1, 20.83], [8.85, 4.23, 20.88], [3.35, 1.93, 20.89], [7.44, 10.45, 20.87], [5.37, 0.04, 20.81], [7.32, 12.34, 21.38], [3.44, 0.03, 21.25], [7.78, 1.87, 21.51], [3.09, 10.48, 21.46], [10.73, 12.33, 21.48], [6.85, 6.14, 21.65], [4.14, 6.2, 21.7], [10.55, 1.92, 21.81], [0.35, 10.45, 21.74], [1.84, 3.16, 22.48], [9.09, 9.29, 22.35], [1.8, 9.28, 22.37], [9.11, 3.07, 22.42], [1.7, 0.38, 22.47], [9.08, 6.66, 22.35], [1.86, 5.74, 22.38], [9.09, 11.93, 22.55], [0.37, 8.13, 23.03], [10.5, 4.29, 23.12], [3.99, 0.15, 23.18], [6.49, 12.19, 23.06], [0.07, 6.23, 23.51], [3.17, 8.21, 23.35], [7.74, 4.18, 23.41], [3.37, 6.29, 23.59], [7.61, 6.06, 23.54], [5.52, 6.18, 23.97], [7.38, 8.23, 23.88], [3.37, 4.42, 24.19], [8.91, 1.88, 24.06], [1.98, 10.44, 23.99], [0.25, 12.32, 24.84], [2.1, 0.03, 24.37], [9.09, 0.25, 25.08], [2.38, 1.93, 24.66], [8.57, 10.46, 25.36], [5.37, 0.03, 24.63], [1.53, 6.35, 24.66], [9.41, 6.35, 24.63], [5.09, 1.87, 25.23], [5.62, 10.34, 24.99], [7.36, 3.01, 25.67], [3.39, 9.31, 25.52], [7.11, 9.29, 25.34], [3.63, 3.14, 25.62], [7.06, 0.29, 25.46], [3.86, 6.93, 25.56], [7.32, 5.62, 25.52], [3.59, 11.9, 25.58], [6.35, 8.0, 26.55], [5.12, 4.43, 26.39], [9.23, 1.09, 26.6], [2.76, 3.16, 27.13], [5.58, 6.19, 25.92], [1.6, 9.33, 48.91], [10.59, 8.27, 45.77], [10.6, 10.35, 42.53], [1.59, 9.33, 39.49], [10.6, 8.3, 36.44], [10.56, 10.47, 32.06], [10.74, 10.64, 28.22], [1.6, 3.16, 48.91], [10.59, 2.09, 45.77], [10.6, 4.18, 42.53], [1.59, 3.15, 39.49], [10.6, 2.12, 36.44], [10.67, 4.05, 32.11], [10.56, 3.76, 28.23], [10.61, 6.24, 48.91], [8.79, 5.18, 45.77], [8.79, 7.27, 42.53], [10.6, 6.24, 39.49], [8.79, 5.21, 36.44], [8.75, 7.25, 32.01], [9.28, 7.19, 28.32], [8.81, 9.33, 48.91], [6.99, 8.27, 45.77], [6.99, 10.35, 42.53], [8.79, 9.33, 39.49], [6.99, 8.3, 36.44], [7.03, 10.31, 33.4], [7.48, 9.97, 29.85], [10.61, 0.07, 48.91], [8.79, 11.35, 45.77], [8.79, 1.09, 42.53], [10.6, 0.06, 39.49], [8.79, 11.38, 36.44], [8.83, 1.09, 33.38], [8.68, 1.0, 29.76], [8.81, 3.16, 48.91], [6.99, 2.09, 45.77], [6.99, 4.18, 42.53], [8.79, 3.15, 39.49], [6.99, 2.12, 36.44], [7.07, 4.23, 33.39], [7.42, 4.49, 29.86], [7.01, 6.24, 48.91], [5.19, 5.18, 45.77], [5.19, 7.27, 42.53], [6.99, 6.24, 39.49], [5.19, 5.21, 36.44], [5.15, 7.29, 33.36], [5.17, 7.25, 29.77], [5.21, 9.33, 48.91], [3.38, 8.27, 45.77], [3.39, 10.35, 42.53], [5.19, 9.33, 39.49], [3.39, 8.3, 36.44], [3.36, 10.29, 32.53], [3.97, 10.67, 29.01], [7.01, 0.07, 48.91], [5.19, 11.35, 45.77], [5.19, 1.09, 42.53], [6.99, 0.06, 39.49], [5.19, 11.38, 36.44], [5.26, 1.08, 32.56], [5.15, 1.78, 29.06], [5.21, 3.16, 48.91], [3.38, 2.09, 45.77], [3.39, 4.18, 42.53], [5.19, 3.15, 39.49], [3.39, 2.12, 36.44], [3.4, 4.14, 33.39], [2.86, 4.49, 29.88], [3.4, 6.24, 48.91], [1.58, 5.18, 45.77], [1.59, 7.27, 42.53], [3.39, 6.24, 39.49], [1.59, 5.21, 36.44], [1.36, 7.25, 33.39], [1.63, 7.94, 29.91], [3.4, 0.07, 48.91], [1.58, 11.35, 45.77], [1.59, 1.09, 42.53], [3.39, 0.06, 39.49], [1.59, 11.38, 36.44], [1.62, 1.0, 33.45], [1.61, 1.0, 29.86]], "relaxed_positions_A": [[8.73, 7.57, 7.23], [2.03, 4.92, 7.09], [8.78, 6.13, 8.26], [1.93, 6.27, 8.25], [10.76, 6.16, 8.58], [1.9, 8.2, 8.11], [8.76, 4.19, 8.08], [2.82, 1.15, 7.77], [7.8, 11.06, 7.92], [5.34, 0.02, 8.33], [7.13, 0.04, 8.91], [3.54, 12.29, 8.9], [7.7, 1.8, 8.72], [2.98, 10.53, 8.75], [10.78, 0.02, 9.59], [6.93, 6.25, 8.99], [3.68, 6.19, 9.11], [10.37, 1.72, 8.89], [0.31, 10.62, 8.99], [1.66, 3.03, 8.72], [8.95, 9.31, 9.21], [1.79, 9.23, 9.75], [8.83, 3.13, 9.7], [1.79, 0.53, 9.98], [8.98, 6.78, 10.1], [1.67, 5.4, 10.02], [8.95, 11.9, 9.99], [0.35, 8.09, 10.4], [10.28, 4.21, 10.39], [4.03, 0.09, 10.82], [6.68, 12.23, 10.8], [10.75, 6.11, 10.83], [2.99, 8.12, 10.76], [7.61, 4.27, 10.69], [3.31, 6.11, 11.01], [7.1, 6.24, 10.88], [5.27, 6.2, 11.26], [7.27, 8.12, 11.4], [3.47, 4.24, 11.46], [8.72, 1.86, 11.32], [1.96, 10.52, 11.34], [10.79, 0.05, 11.55], [2.02, 0.03, 11.97], [8.76, 12.35, 11.98], [2.34, 1.9, 12.12], [8.45, 10.45, 12.06], [5.38, 12.35, 12.28], [1.4, 6.25, 12.22], [9.63, 6.03, 12.38], [5.09, 1.91, 12.49], [5.72, 10.44, 12.51], [7.24, 3.15, 12.98], [3.55, 9.22, 12.97], [7.21, 9.23, 13.0], [3.59, 3.1, 13.01], [7.2, 0.49, 13.08], [3.62, 6.61, 13.03], [7.19, 5.78, 12.97], [3.59, 11.85, 13.08], [5.74, 8.08, 13.67], [5.07, 4.27, 13.67], [9.48, 0.0, 13.82], [1.33, 0.0, 13.82], [5.41, 6.17, 13.94], [8.48, 8.08, 14.01], [2.34, 4.27, 14.01], [8.88, 6.17, 14.17], [1.94, 6.17, 14.17], [0.0, 6.17, 14.59], [2.0, 8.08, 14.59], [8.81, 4.27, 14.59], [3.41, 1.91, 14.63], [7.41, 10.44, 14.63], [5.41, 0.0, 14.63], [7.34, 0.0, 15.05], [3.47, 0.0, 15.05], [7.74, 1.91, 15.21], [3.07, 10.44, 15.21], [0.0, 0.0, 15.28], [6.74, 6.17, 15.4], [4.07, 6.17, 15.4], [10.48, 1.91, 15.55], [0.34, 10.44, 15.55], [1.8, 3.09, 16.17], [9.01, 9.26, 16.17], [1.8, 9.26, 16.17], [9.01, 3.09, 16.17], [1.8, 0.43, 16.17], [9.01, 6.6, 16.17], [1.8, 5.75, 16.17], [9.01, 11.92, 16.17], [0.34, 8.08, 16.79], [10.48, 4.27, 16.79], [4.07, 0.0, 16.94], [6.74, 0.0, 16.94], [0.0, 6.17, 17.06], [3.07, 8.08, 17.13], [7.74, 4.27, 17.13], [3.47, 6.17, 17.29], [7.34, 6.17, 17.29], [5.41, 6.17, 17.71], [7.41, 8.08, 17.71], [3.41, 4.27, 17.71], [8.81, 1.91, 17.75], [2.0, 10.44, 17.75], [0.0, 0.0, 17.75], [1.94, 0.0, 18.18], [8.88, 0.0, 18.18], [2.34, 1.91, 18.33], [8.48, 10.44, 18.33], [5.41, 0.0, 18.41], [1.33, 6.17, 18.52], [9.48, 6.17, 18.52], [5.07, 1.91, 18.67], [5.74, 10.44, 18.67], [7.21, 3.09, 19.29], [3.6, 9.26, 19.29], [7.21, 9.26, 19.29], [3.6, 3.09, 19.29], [7.21, 0.43, 19.29], [3.6, 6.6, 19.29], [7.21, 5.75, 19.29], [3.6, 11.92, 19.29], [5.74, 8.08, 19.91], [5.07, 4.27, 19.91], [9.48, 0.0, 20.06], [1.33, 0.0, 20.06], [5.41, 6.17, 20.18], [8.48, 8.08, 20.25], [2.34, 4.27, 20.25], [8.88, 6.17, 20.41], [1.94, 6.17, 20.41], [0.02, 6.17, 20.73], [2.03, 8.1, 20.84], [8.85, 4.23, 20.89], [3.35, 1.93, 20.89], [7.44, 10.45, 20.87], [5.37, 0.04, 20.81], [7.32, 12.34, 21.38], [3.43, 0.03, 21.25], [7.77, 1.87, 21.52], [3.09, 10.48, 21.46], [10.72, 12.33, 21.49], [6.84, 6.14, 21.65], [4.13, 6.2, 21.71], [10.54, 1.92, 21.83], [0.35, 10.45, 21.75], [1.84, 3.16, 22.47], [9.08, 9.29, 22.36], [1.8, 9.28, 22.38], [9.1, 3.07, 22.44], [1.7, 0.39, 22.46], [9.07, 6.65, 22.35], [1.85, 5.74, 22.39], [9.09, 11.93, 22.55], [0.37, 8.13, 23.03], [10.49, 4.29, 23.13], [3.98, 0.15, 23.18], [6.5, 12.18, 23.07], [0.07, 6.23, 23.53], [3.16, 8.21, 23.37], [7.73, 4.19, 23.42], [3.37, 6.3, 23.59], [7.6, 6.07, 23.55], [5.51, 6.18, 23.99], [7.36, 8.23, 23.88], [3.36, 4.42, 24.2], [8.89, 1.88, 24.08], [1.99, 10.44, 24.0], [0.24, 12.32, 24.79], [2.1, 0.03, 24.36], [9.08, 0.22, 25.07], [2.38, 1.93, 24.64], [8.56, 10.45, 25.33], [5.37, 0.03, 24.64], [1.52, 6.34, 24.67], [9.39, 6.36, 24.64], [5.09, 1.88, 25.22], [5.61, 10.33, 24.99], [7.36, 3.02, 25.71], [3.36, 9.31, 25.57], [7.1, 9.29, 25.34], [3.62, 3.13, 25.62], [7.05, 0.29, 25.47], [3.85, 6.93, 25.58], [7.31, 5.62, 25.53], [3.58, 11.92, 25.58], [6.34, 8.01, 26.54], [5.11, 4.42, 26.41], [9.26, 0.99, 26.62], [2.75, 3.12, 27.12], [5.56, 6.19, 25.94], [1.59, 9.28, 48.63], [10.59, 8.22, 45.49], [10.59, 10.31, 42.25], [1.58, 9.28, 39.21], [10.59, 8.25, 36.16], [10.55, 10.48, 31.83], [11.12, 10.6, 27.76], [1.59, 3.11, 48.63], [10.59, 2.05, 45.49], [10.59, 4.13, 42.25], [1.58, 3.1, 39.21], [10.59, 2.07, 36.16], [10.61, 3.99, 31.89], [10.39, 3.92, 27.44], [10.61, 6.2, 48.63], [8.78, 5.13, 45.49], [8.79, 7.22, 42.25], [10.59, 6.19, 39.21], [8.79, 5.16, 36.16], [8.69, 7.24, 31.82], [9.33, 7.3, 27.93], [8.8, 9.28, 48.63], [6.98, 8.22, 45.49], [6.99, 10.31, 42.25], [8.79, 9.28, 39.21], [6.99, 8.25, 36.16], [7.05, 10.3, 33.13], [7.53, 10.09, 29.43], [10.61, 0.02, 48.63], [8.78, 11.31, 45.49], [8.79, 1.05, 42.25], [10.59, 0.02, 39.21], [8.79, 11.34, 36.16], [8.83, 1.07, 33.29], [8.88, 1.09, 29.82], [8.8, 3.11, 48.63], [6.98, 2.05, 45.49], [6.99, 4.13, 42.25], [8.79, 3.1, 39.21], [6.99, 2.07, 36.16], [7.07, 4.2, 33.13], [7.42, 4.44, 29.4], [7.0, 6.2, 48.63], [5.18, 5.13, 45.49], [5.18, 7.22, 42.25], [6.99, 6.19, 39.21], [5.18, 5.16, 36.16], [5.16, 7.24, 33.15], [5.22, 7.19, 29.5], [5.2, 9.28, 48.63], [3.38, 8.22, 45.49], [3.38, 10.31, 42.25], [5.18, 9.28, 39.21], [3.38, 8.25, 36.16], [3.35, 10.26, 32.53], [3.96, 10.5, 28.64], [7.0, 0.02, 48.63], [5.18, 11.31, 45.49], [5.18, 1.05, 42.25], [6.99, 0.02, 39.21], [5.18, 11.34, 36.16], [5.24, 1.08, 32.56], [5.39, 1.55, 28.67], [5.2, 3.11, 48.63], [3.38, 2.05, 45.49], [3.38, 4.13, 42.25], [5.18, 3.1, 39.21], [3.38, 2.07, 36.16], [3.37, 4.12, 33.29], [2.92, 4.53, 29.88], [3.4, 6.2, 48.63], [1.57, 5.13, 45.49], [1.58, 7.22, 42.25], [3.38, 6.19, 39.21], [1.58, 5.16, 36.16], [1.39, 7.2, 33.19], [1.62, 7.91, 29.73], [3.4, 0.02, 48.63], [1.57, 11.31, 45.49], [1.58, 1.05, 42.25], [3.38, 0.02, 39.21], [1.58, 11.34, 36.16], [1.6, 1.02, 33.21], [1.72, 1.06, 29.61]], "largest_force_eV_per_A": 0.075}, "notes_on_the_results": {"warnings": ["SrTa₄O₁₁'s bare levels, and so the dipole, are those of its partly filled plane, and may be far from a real surface's. So may the line-up, where the crystals hardly bond.", "The joined cell has rearranged, moving an atom of O in SrTa₄O₁₁ by 2.8 Å and an atom of Ar in Ar by 3.2 Å, and another search could end elsewhere.", "Alone, the slab of SrTa₄O₁₁ has rearranged, moving an atom of O by 2.9 Å, much as in the joined cell. Its bare levels are that slab's, and the work is measured against it.", "Alone, the slab of Ar has rearranged, moving an atom of Ar by 2.8 Å, much as in the joined cell. Its bare levels are that slab's, and the work is measured against it.", "The comparison with measurements had each search's own bare slabs and joined cell, so it doesn't test a work that is found this way."]}, "run_times": ["structure search with the learned potential PET-MAD and D3 (276 atoms): 1,106 s on 16 vCPUs (AMD EPYC).", "r²SCAN+rVV10 potentials and edges of a bulk crystal in our DFT code, 2 runs (1 to 32 atoms): 9 s each on 16 vCPUs (AMD EPYC, Intel Xeon).", "HSE06 band edges of a bulk crystal in our DFT code (32 atoms): 24 s on 60 vCPUs (AMD EPYC).", "HSE06 band edges of a bulk crystal in our DFT code (1 atoms): 5 s on 16 vCPUs (AMD EPYC).", "r²SCAN+rVV10 relaxation of a slab in our DFT code, 7 runs (84 to 276 atoms): 100 to 3,030 s each on 16 vCPUs (Intel Xeon).", "r²SCAN+rVV10 single point of a slab in our DFT code, 7 runs (84 to 276 atoms): 51 to 744 s each on 16 vCPUs (AMD EPYC, Intel Xeon).", "r²SCAN+rVV10 single point of the table's slab in our DFT code (192 atoms): 276 s on 16 vCPUs (Intel Xeon).", "r²SCAN+rVV10 single point of a slab in our DFT code, 2 runs (276 atoms): 163 to 179 s each on 32 vCPUs (AMD EPYC, Intel Xeon).", "r²SCAN+rVV10 single point of a slab in our DFT code (192 atoms): 246 s on 16 vCPUs (Intel Xeon).", "r²SCAN+rVV10 single point of a slab in our DFT code (84 atoms): 162 s on 8 vCPUs (Intel Xeon).", "potentials and band edges of a bulk crystal in our DFT code, in r²SCAN+rVV10, 2 runs (1 to 32 atoms): 8 to 15 s each on 16 vCPUs (Intel Xeon).", "search of a film's placings with the learned potential PET-MAD and D3 (276 atoms): 134 s on 16 vCPUs (Intel Xeon).", "r²SCAN+rVV10 relaxation of a slab in our DFT code (276 atoms): 755 s on 32 vCPUs (Intel Xeon).", "HSE06 band edges of SrTa₄O₁₁, at listed points and over the zone, in our DFT code (32 atoms): 130 s on 16 vCPUs (Intel Xeon).", "HSE06 band edges of Ar, at listed points and over the zone, in our DFT code (1 atoms): 7 s on 16 vCPUs (AMD EPYC)."]}